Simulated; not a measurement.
{"reaction": "MoOCl4 + Si2Cl6 → MoO(SiCl3)Cl3 + SiCl4", "what": "Silylation in the gas: Cl on Mo changes places with SiCl3 on the Si of Si2Cl6.", "about": "One reaction of two uncharged molecules in the gas. The first is a precursor for atomic layer or chemical vapour deposition, a fragment of one or the product of its earlier exchanges, and the other a co-reactant, etchant, by-product or radical that it may meet. Such reactions run where doses overlap, and are only analogues of those on a surface. The reaction was listed by rule, so the same pair may react faster in another way, and its molecules may never have been made. Each is taken as a monomer, though some, such as BH3 and many of Al's, dimerise. Formulas show which atoms are joined, and no multiple bonds.", "method": {"program": "PySCF 2.15.1, in Gaussian basis sets with density fitting. Elements beyond Kr have scalar-relativistic core potentials, and lighter ones no relativity.", "search": "The learned potential OrbMol-v2 searched each molecule's shapes, conformers and spins. It sought the path from random guesses with the bonds half made, and by drawing the free molecules together, and followed each saddle down on both sides. Isomers of one complex are taken to interconvert freely.", "structures": "The lowest few forms of each molecule and the lowest path's saddles were relaxed in ωB97X-D3(BJ), in def2-TZVP with def2-SVP on C and H. So were that path's intermediates, and the reactants' complex and the deepest one where the potential binds them by over 34 kJ/mol, in one whole spin. That functional also gave the harmonic vibrations (by finite differences), the dipoles, the Mayer bond orders and the Hirshfeld charges, whose free atoms are spherical, spin-restricted Hartree–Fock ones.", "energies": "Single points on those structures in def2-TZVPD, with no counterpoise correction. ωB97M-V is the main method, and each molecule has the spin that is lowest in it. Open shells are unrestricted, and so is a singlet saddle, pair's complex or molecule with a partly filled d shell, where ωB97X-D3(BJ) finds that lower. Those states were tested for stability only in that functional, from which the others start. The d⁰ molecules of Cr, Ru and Os were tested too, unless a doubt says otherwise, but are taken as open shells only where all four functionals prefer that by 8 kJ/mol or more, since exact exchange favours it. Other singlet molecules are restricted and untested. r²SCAN has no exact exchange, and usually puts barriers too low. Spin–orbit coupling is left out, but for the levels of free O, OH and halogen atoms, which are from separate first-order PBE0 runs in our DFT code.", "CCSD(T)": "On restricted Hartree–Fock orbitals with a frozen core, in def2-TZVPP, plus MP2's change on going to def2-QZVPP. It isn't extrapolated to a complete basis. Transition metals' outer s and p shells, and the d shells of Ga to Br and In to I, are correlated in these valence bases with no counterpoise correction, which overbinds their saddles and complexes (by up to 26 kJ/mol, or 39%, in a few tests in MP2).", "thermal_terms": "Ideal gases at 1 bar, of rigid rotors with unscaled harmonic vibrations, each in one conformer. The entropy of modes under about 100 cm⁻¹ is damped by Grimme's formula. All the methods share these terms.", "rates": "Transition-state theory from the free reactants over each saddle, with Eckart's tunnelling. That is in series with their meeting, as hard spheres 5 Å across, and with the products' parting, by detailed balance with such a meeting (or for a single product, with its falling apart at kT/h). They're forward rates, in the limit of high pressure, with any complex in a steady state. An error of 10 kJ/mol changes one eightfold at 300 °C. The shared entropies' error can be tenfold too, and isn't in the spread."}, "known_errors": ["Against measurements on small molecules, ωB97M-V missed three of our five marks. Its reaction enthalpies are off by 7 kJ/mol on average (8%) in 27 cases with no transition metal, which passed, and by 20 (24%) in 14 with one, which missed. Its 16 rates of abstraction are off threefold on average, which passed. Its 12 other rates are off twentyfold, and their changes between like cases by 106%, which missed. The worst are its only two of transition metals: Ti(NMe2)4 with NH3 is ten million times too slow, for no known reason, and Fe(CO)4 with H2, which changes spin, 20,000 times too fast. Its 20 activation energies are off by 7 kJ/mol (42%), which missed. In that order CCSD(T), which lacks that Ti case, is off by 6%, 16%, elevenfold, eightfold and 21%. Four more cases have no calculated rate. Nearly all the rates are of silanes and germanes, and none is of Mo, W, Ru, Rh or Ir, nor of an exchange between centres, a silylation, an addition to an oxo or a transfer of O.", "In 47 random cases with a rate, most of them small, a separate search from other random starts gave one over ten times higher in 1 (2%), by 300,000 times, and over ten times lower in 2.", "DFT refines only the potential's lowest saddle for a stage, unless that fails. "], "molecules": {"MoOCl4": {"spin": "singlet", "reacting_bonds": ["Mo–Cl 2.27 Å, order 1.09"], "charges_e": ["Mo +0.82"], "dipole_D": 0.01, "symmetry_number": 4}, "Si2Cl6": {"spin": "singlet", "reacting_bonds": ["Si–Si 2.31 Å, order 0.90"], "charges_e": ["Si +0.24"], "dipole_D": 0.0, "symmetry_number": 6}, "MoO(SiCl3)Cl3": {"spin": "singlet", "reacting_bonds": ["Mo–Si 2.57 Å, order 0.84"], "charges_e": ["Mo +0.70"], "dipole_D": 0.67, "symmetry_number": 1}, "SiCl4": {"spin": "singlet", "reacting_bonds": ["Si–Cl 2.02 Å, order 1.25"], "charges_e": ["Si +0.34"], "dipole_D": 0.01, "symmetry_number": 12}}, "reaction_enthalpy_at_298_K_kJ_mol": {"ωB97M-V": -68.7, "PW6B95-D3(BJ)": -53.3, "PBE0-D3(BJ)": -47.3, "r²SCAN-D4": -32.1, "CCSD(T)": -56.3, "range": "36.6 kJ/mol, 71% of their mean size", "signs": "agree"}, "of_which_zero_point_kJ_mol": 0.7, "reaction_entropy_at_298_K_J_mol_K": -2.1, "ωB97M-V_reaction_free_energy_at_1_bar_kJ_mol": {"100 °C": -68.3, "200 °C": -68.5, "300 °C": -68.9, "400 °C": -69.3}, "paths": [{"whole_spin": "singlet", "tries": 240, "path": "The lowest found. A lower one may exist.", "stages": [{"saddle_between": "the reactants' complex and the products' complex, by descents in DFT", "imaginary_mode_cm-1": "179i", "enthalpy_over_the_free_reactants_at_298_K_kJ_mol": {"ωB97M-V": 185.0, "PW6B95-D3(BJ)": 162.8, "PBE0-D3(BJ)": 176.9, "r²SCAN-D4": 185.1, "range": "22.3 kJ/mol, 13% of their mean size", "signs": "agree"}, "of_which_zero_point_kJ_mol": 2.4, "entropy_at_298_K_J_mol_K": -195.7, "parting": ["Mo–Cl 2.71 Å, order 0.43", "Si–Si 2.78 Å, order 0.48"], "forming": ["Mo–Si 3.26 Å, order 0.23", "Si–Cl 2.12 Å, order 0.92"], "other_bonds_between_the_two": ["Mo–Cl 2.76 Å, order 0.43"], "charge_on_the_first_reactants_atoms_e": 0.28, "structure_Å": "Mo 0.00 0.00 0.00; Cl 0.38 0.58 -2.62; Cl -0.34 -0.14 2.19; Cl 2.14 -0.64 -0.10; Cl -2.11 -0.12 -0.71; O 0.21 1.62 0.00; Cl 1.80 -0.03 -5.22; Si 1.01 -1.15 -3.66; Cl 2.70 -2.05 -2.99; Cl -0.31 -2.26 -4.74; Si -0.30 -2.72 -1.77; Cl -2.29 -3.10 -2.17; Cl -0.35 -2.71 0.39; Cl 0.62 -4.53 -2.09"}]}], "rates": {"°C": [100, 200, 300, 400], "log10_rate_constant_cm3_per_molecule_and_s": {"ωB97M-V": [-42.5, -36.9, -33.2, -30.5], "PW6B95-D3(BJ)": [-39.4, -34.4, -31.1, -28.8], "PBE0-D3(BJ)": [-41.4, -36.0, -32.4, -29.9], "r²SCAN-D4": [-42.6, -36.9, -33.2, -30.5], "range": [3.2, 2.5, 2.1, 1.7]}, "ωB97M-V_log10_chance_per_collision": [-32.8, -27.2, -23.5, -20.9], "ωB97M-V_limited_at_300_°C_by": "a saddle", "ωB97M-V_tunnelling_factor_at_the_highest_saddle": [1.0, 1.0, 1.0, 1.0]}, "run_times": ["search over shapes, conformers and spins, with the learned potential OrbMol-v2, 4 runs (5 to 9 atoms): 10 to 31 s each on 4 vCPUs (AMD EPYC, Intel Xeon).", "ωB97X-D3(BJ) relaxations and vibrations, and single points in four functionals, in PySCF, 3 runs (5 to 8 atoms): 105 to 576 s each on 8 vCPUs (AMD EPYC).", "ωB97X-D3(BJ) relaxations and vibrations, and single points in four functionals, in PySCF (9 atoms): 1,129 s on 16 vCPUs (AMD EPYC).", "search for a reaction's path, with the learned potential OrbMol-v2, 2 runs (14 atoms): 449 to 661 s each on 16 vCPUs (AMD EPYC).", "ωB97X-D3(BJ) saddle search and vibrations, and single points in four functionals, in PySCF (14 atoms): 9,243 s on 32 vCPUs (AMD EPYC).", "CCSD(T) in a triple-zeta basis, and MP2 in that and a quadruple-zeta one, in PySCF, 2 runs (5 to 6 atoms): 164 to 504 s each on 8 vCPUs (AMD EPYC).", "CCSD(T) in a triple-zeta basis, and MP2 in that and a quadruple-zeta one, in PySCF (8 atoms): 1,452 s on 16 vCPUs (AMD EPYC).", "CCSD(T) in a triple-zeta basis, and MP2 in that and a quadruple-zeta one, in PySCF (9 atoms): 3,796 s on 32 vCPUs (AMD EPYC)."]}